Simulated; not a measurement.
{"series": "Sb in place of W at the dislocations of W", "what_changes": "the dislocation", "about": "These values are gathered from the members' own records, and the series may have further members that aren't given here. A pair of members is compared in the methods that have both. The methods disagree on it if two put it in opposite orders, each by more than any stated margin, and it's otherwise too close to tell if one is within that margin. Signs are counted likewise. A percentage is null where the mean size is within the margin. Agreement between methods doesn't show that they're right.", "quantities": [{"quantity": "the binding energy at the best place found, in eV (positive for attraction)", "methods_and_checks": ["Plane-wave PAW DFT, on periodic arrays of dislocations 1 to 4 nm apart. PBEsol relaxed the structures, or RPBE those of Fe, Co and Ni, and the other methods are single points. This kind of calculation narrowly missed its check against measurements. r²SCAN gave 9 of 13 bindings within a factor of 1.5 (median error 18%), while H in Al, N in Fe, O in Ta and Ag in Al were 36 to 70% too weak. Differences between like cases had 13 of 16 signs right, but a median error of 53%, where 50% was allowed. That covers only the hosts Al, Fe, Ni, Cu, Ag, Ta and W."], "members": [{"member": "1/2⟨111⟩ 71° mixed dislocation", "PBEsol": 1.47, "r²SCAN": 1.52, "RPBE": 1.49}, {"member": "1/2⟨111⟩ edge dislocation", "PBEsol": 1.79, "r²SCAN": 1.89, "RPBE": 1.82}, {"member": "1/2⟨111⟩ screw dislocation", "PBEsol": 0.95, "r²SCAN": 1.02, "RPBE": 0.97}, {"member": "⟨100⟩ edge dislocation", "PBEsol": 2.26, "r²SCAN": 2.28, "RPBE": 2.24}], "agreement": {"margin": 0.03, "all methods": {"on_each_member's_sign": {"agree": 4, "disagree": 0}, "on_each_pair's_order": {"agree": 6, "disagree": 0}}, "r²SCAN against PBEsol": {"on_each_member's_sign": {"agree": 4, "disagree": 0}, "on_each_pair's_order": {"agree": 6, "disagree": 0}, "mean_difference": 0.06, "mean_absolute_difference_as_percent_of_the_mean_size": 3.7, "mean_absolute_difference_in_changes_between_members_as_percent_of_their_mean_size": 6.1}, "RPBE against PBEsol": {"on_each_member's_sign": {"agree": 4, "disagree": 0}, "on_each_pair's_order": {"agree": 6, "disagree": 0}, "mean_difference": 0.0125, "mean_absolute_difference_as_percent_of_the_mean_size": 1.4, "mean_absolute_difference_in_changes_between_members_as_percent_of_their_mean_size": 3.5}}}]}